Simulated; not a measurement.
{"series": "Thermal ALD on θ-CuAl₂(001) with AlH(CH3)2", "what_changes": "the metal's precursor", "about": "These values are gathered from the members' own records, and the series may have further members that aren't given here. A pair of members is compared in the methods that have both. The methods disagree on it if two put it in opposite orders, each by more than any stated margin, and it's otherwise too close to tell if one is within that margin. Signs are counted likewise. A percentage is null where the mean size is within the margin. Agreement between methods doesn't show that they're right.", "quantities": [{"quantity": "the lowest temperature at which the film grows, limited or not, in K", "methods_and_checks": ["Our own mean-field simulations of thermal ALD on one face of the film, every 25 °C from 50 to 650 °C, with rate constants from plane-wave DFT: rev-vdW-DF2's structures and vibrations, and each functional's single points. Doses are 10 Pa of the precursor for 2 s and 100 Pa of each co-reactant for 10 s. optB88-vdW is close kin to rev-vdW-DF2, and RPBE has no dispersion, which can give a molecule a false barrier to landing. The model has only the film's own surface and buries free carbon only where a quantity says so, so it can miss the decomposition that ends a real window. It assumes that by-products never return, so that an uphill cycle can run, that a dose of Si or B limits itself, and that just one layer of a compound film can react in a cycle, and mixes freely. It also assumes that H and a co-reactant's own species don't crowd the precursor's, though in DFT's layers they do. Many windows rest on that, so a note gives rev-vdW-DF2's value with shared crowding where it differs. Each cycle has its own list of steps, whose choice can change a carbon-bearing precursor's growth hundreds of times, and decide whether there is any. A full layer can jam, since a step's products need their whole size in it, which can give a false lack of growth. Growth can be very sensitive to those sizes: making one residue 7% smaller cut one cycle's a hundredfold, and giving fragments that differ only in H their own sizes, in place of one, moved some onsets by over 200 K, in several functionals alike. Growth counts as the film's where it's near its composition, the precursor doesn't go on depositing with its residues, and no one foreign solid stays favoured, with over one atom a nm² of its foreign elements on the face, through all the doses (in unlimited growth, the precursor's) of the last cycle, or of most of the last ones where they swing. One usually is after some dose, so a real film may be impure. Growth doesn't count as self-limited where a longer dose of the precursor, or of a co-reactant with Al or Zn, was found to raise the deposit steeply, to several layers. All four functionals put every checked deposition from a halide, a carbonyl or RuO4 too far uphill, by about half of its enthalpy's mean size, so a lack of growth, or etching, may be false even where they agree. This model missed our pass mark against published processes (70% of each outcome right, and temperatures within 50 K, better than guessing their median and 75% in order). So did an earlier version, whose cases guided its changes. It ran at its own doses, on flat faces, and is fitted to no case, but wasn't built blind to any. Growth counted, self-limited or not, at any temperature that the paper tried, unless one foreign solid stayed favoured. The figures are rev-vdW-DF2's. Its new cases are too few for a pass. Of 6 processes that grew the metal, it grew it in 3, but all of those are just old cases with one more dose. In 6 that grew an oxide or a nitride, it grew no metal, but nothing else either. For 7 precursors, its temperatures of decomposition were a mean 219 K from the published ones (42% of the absolute temperature; +162 K with its sign), or 120 K (23%; +40 K) if their carbon can become graphite, against 85 K for guessing their median. Many of the published ones are only upper bounds, and one is disputed. On the old cases, which are no test of the changes, it grew the metal in 19 of the 24 that did (RPBE in 4, and rev-vdW-DF2 in 2 if every adsorbate crowds every other), and wrongly in 3 of the 11 that didn't. It was off by 78 K (16%; +58 K) in 18 lowest reported temperatures of growth, against 47 K for guessing, and by 267 K (50%; +255 K) in 8 of decomposition, or 126 K (24%; +37 K) with graphite, against 86 K. Temperatures outside 50 to 650 °C count as those ends, and without graphite 9 of the 15 precursors didn't decompose below 650 °C. Most of the processes that grew the metal burn the ligands of Ru, Rh or Ir, and none confirms the model's growth from a chloride, or of a silicide or an aluminide. The model also missed our pass mark on published processes for Co, Cu, Ni, Pt, W and four nitrides, with no silicide or aluminide among them. They were listed beforehand, but the model was then changed after runs on closely related cycles, and a few weren't calculated. In rev-vdW-DF2 it grew the metal in 13 of 15 that did (7 if every adsorbate crowds every other, and 4 in RPBE), though two of those were only a Cu precursor's own decomposition. The count stayed at 13 until more of nitrogen's steps were added, which made it 14, but that came after these results had been seen, so the gain is no test. It grew the metal in just 2 of 12 more that had been set aside as poorer tests. It grew a conducting nitride in 2 of 10 that did, and only from 450 °C. Of 28 that gave an oxide, another nitride or nothing, it wrongly grew the conductor in 11 (4 with that crowding), and nothing in 14. With O₂ or O₃ as the only co-reactant, all 12 processes of Co, Cu, Ni and W really gave oxides, but it gave the metal in 7. It was off by a mean 122 K (23% of the absolute temperature; +89 K with its sign) in 11 lowest reported temperatures of growth, most of all on the nitrides, against 79 K for guessing their median. In 11 temperatures of decomposition, many only bounds and none on Cu or Ni, it was off by 264 K (51%; +264 K), or 135 K (26%; +84 K) with graphite, against 66 K. Those figures count as 650 °C the 2 that didn't grow below that, and the 7 that didn't decompose (1 with graphite)."], "members": [{"member": "Cu(P(CH3)3)(acac)", "note": "None up to 923 K in rev-vdW-DF2, r²SCAN+rVV10, optB88-vdW and RPBE. The cycles already deposit from 323 K in r²SCAN+rVV10 (solid Al2O3), and only the favouring of that solid keeps this from counting. How much of it would form wasn't calculated. As the precursor lands, a ligand already lets go of much of its hold on the metal, so its binding includes that, and its first barriers aren't those of the whole molecule. Whether a search finds such a form is partly chance, and can make similar precursors' binding differ by over 2 eV. The precursor's carbon has no sink in the model's main runs, so any that stays shuts the face, and limits the growth by assumption. A lack of deposition by the precursor alone, or a window's upper end, is therefore no sign that it's stable. In the other limit, if its carbon can also become graphite with no barrier, which may be too easy, the precursor alone still stops up to 650 °C in rev-vdW-DF2. Other residues, or fragments that don't reach bare C, can still shut the face, so that is no sign of stability either. Near or below the simulated amounts of O*, DFT's layers rebuild the face or react, so their saturation is unsure, and a real face may go on reacting."}, {"member": "Cu(P(CH3)3)Cp", "note": "None up to 923 K in r²SCAN+rVV10 and optB88-vdW. Perhaps lower in rev-vdW-DF2. With shared crowding, none. The cycles already deposit from 373 K in optB88-vdW (solid C), and only the favouring of that solid keeps this from counting. How much of it would form wasn't calculated. At 50 °C rev-vdW-DF2 favours solid Al4C3 after AlH(CH3)2, by 0.12 eV an atom. The model keeps such atoms on top, for another dose to remove, so a real film may be less pure, or that solid. As the precursor lands, a ligand already lets go of much of its hold on the metal, so its binding includes that, and its first barriers aren't those of the whole molecule. Whether a search finds such a form is partly chance, and can make similar precursors' binding differ by over 2 eV. The precursor's carbon has no sink in the model's main runs, so any that stays shuts the face, and limits the growth by assumption. A lack of deposition by the precursor alone, or a window's upper end, is therefore no sign that it's stable. In the other limit, if its carbon can also become graphite with no barrier, which may be too easy, the precursor alone first goes on depositing at 325 °C in rev-vdW-DF2. Only bare C atoms and chains become graphite, so any other fragments can jam the face, and delay that by over 100 K. In rev-vdW-DF2 at 50 to 175 and 350 to 400 °C a dose converts or removes nearly all of the main solid in the one layer within reach, so with a deeper reach it might go on. Near or below the simulated amounts of Cu*, CH3* and CH*, DFT's layers rebuild the face or react, so their saturation is unsure, and a real face may go on reacting.", "rev-vdW-DF2": 323.0, "RPBE": 398.0}, {"member": "Cu(acac)2", "note": "None up to 923 K in rev-vdW-DF2, r²SCAN+rVV10, optB88-vdW and RPBE. The cycles already deposit from 373 K in r²SCAN+rVV10 (solid Al2O3), and only the favouring of that solid keeps this from counting. How much of it would form wasn't calculated. As the precursor lands, a ligand already lets go of much of its hold on the metal, so its binding includes that, and its first barriers aren't those of the whole molecule. Whether a search finds such a form is partly chance, and can make similar precursors' binding differ by over 2 eV. The precursor's carbon has no sink in the model's main runs, so any that stays shuts the face, and limits the growth by assumption. A lack of deposition by the precursor alone, or a window's upper end, is therefore no sign that it's stable. In the other limit, if its carbon can also become graphite with no barrier, which may be too easy, the precursor alone still stops up to 650 °C in rev-vdW-DF2. Other residues, or fragments that don't reach bare C, can still shut the face, so that is no sign of stability either. Near or below the simulated amounts of O*, DFT's layers rebuild the face or react, so their saturation is unsure, and a real face may go on reacting."}, {"member": "Cu(dmap)2", "note": "None up to 923 K in rev-vdW-DF2, r²SCAN+rVV10, optB88-vdW and RPBE. The cycles already deposit from 398 K in RPBE (solid Al2O3), and only the favouring of that solid keeps this from counting. How much of it would form wasn't calculated. As the precursor lands, a ligand already lets go of much of its hold on the metal, so its binding includes that, and its first barriers aren't those of the whole molecule. Whether a search finds such a form is partly chance, and can make similar precursors' binding differ by over 2 eV. The precursor's carbon has no sink in the model's main runs, so any that stays shuts the face, and limits the growth by assumption. A lack of deposition by the precursor alone, or a window's upper end, is therefore no sign that it's stable. In the other limit, if its carbon can also become graphite with no barrier, which may be too easy, the precursor alone still stops up to 650 °C in rev-vdW-DF2. Other residues, or fragments that don't reach bare C, can still shut the face, so that is no sign of stability either. At 150 °C in rev-vdW-DF2 the cycles don't settle, but swing, and their mean is given. Such swings need the model's uniform layer, and may not be real. Near or below the simulated amounts of dmap* and O*, DFT's layers rebuild the face or react, so their saturation is unsure, and a real face may go on reacting."}, {"member": "Cu(hfac)(cod)", "note": "None up to 923 K in rev-vdW-DF2, r²SCAN+rVV10, optB88-vdW and RPBE. As the precursor lands, a ligand already lets go of much of its hold on the metal, so its binding includes that, and its first barriers aren't those of the whole molecule. Whether a search finds such a form is partly chance, and can make similar precursors' binding differ by over 2 eV. The precursor's carbon has no sink in the model's main runs, so any that stays shuts the face, and limits the growth by assumption. A lack of deposition by the precursor alone, or a window's upper end, is therefore no sign that it's stable. In the other limit, if its carbon can also become graphite with no barrier, which may be too easy, the precursor alone still stops up to 650 °C in rev-vdW-DF2. Other residues, or fragments that don't reach bare C, can still shut the face, so that is no sign of stability either. No calculated solid limits how fast AlH3 can leave, so that volatility is assumed. At 125 °C in optB88-vdW, where no growth is given, Cu starts to deposit within 200 more cycles, though perhaps not as the pure film. A functional was run so long at one temperature at most, so growth may start late at others too. Near or below the simulated amounts of F* and O*, DFT's layers rebuild the face or react, so their saturation is unsure, and a real face may go on reacting."}, {"member": "Cu(hfac)(vtms)", "note": "None up to 923 K in rev-vdW-DF2, r²SCAN+rVV10, optB88-vdW and RPBE. The precursor's carbon has no sink in the model's main runs, so any that stays shuts the face, and limits the growth by assumption. A lack of deposition by the precursor alone, or a window's upper end, is therefore no sign that it's stable. In the other limit, if its carbon can also become graphite with no barrier, which may be too easy, the precursor alone still stops up to 650 °C in rev-vdW-DF2. Other residues, or fragments that don't reach bare C, can still shut the face, so that is no sign of stability either. No calculated solid limits how fast AlH3 can leave, so that volatility is assumed. At 150 °C in optB88-vdW the cycles don't settle, but swing, and their mean is given. Such swings need the model's uniform layer, and may not be real. Near or below the simulated amounts of F* and O*, DFT's layers rebuild the face or react, so their saturation is unsure, and a real face may go on reacting."}, {"member": "Cu(hfac)2", "note": "None up to 923 K in rev-vdW-DF2, r²SCAN+rVV10, optB88-vdW and RPBE. The cycles already deposit from 398 K in rev-vdW-DF2 (solid C) and 448 K in optB88-vdW (solid C), and only the favouring of that solid keeps this from counting. How much of it would form wasn't calculated. As the precursor lands, a ligand already lets go of much of its hold on the metal, so its binding includes that, and its first barriers aren't those of the whole molecule. Whether a search finds such a form is partly chance, and can make similar precursors' binding differ by over 2 eV. The precursor's carbon has no sink in the model's main runs, so any that stays shuts the face, and limits the growth by assumption. A lack of deposition by the precursor alone, or a window's upper end, is therefore no sign that it's stable. In the other limit, if its carbon can also become graphite with no barrier, which may be too easy, the precursor alone still stops up to 650 °C in rev-vdW-DF2. Other residues, or fragments that don't reach bare C, can still shut the face, so that is no sign of stability either. At 175 to 200 °C in optB88-vdW the cycles don't settle, but swing, and their mean is given. Such swings need the model's uniform layer, and may not be real. Near or below the simulated amounts of F* and O*, DFT's layers rebuild the face or react, so their saturation is unsure, and a real face may go on reacting."}, {"member": "[Cu(Me-amd)]2", "note": "None up to 923 K in rev-vdW-DF2, r²SCAN+rVV10, optB88-vdW and RPBE. The cycles already deposit from 373 K in r²SCAN+rVV10 (solid AlN), and only the favouring of that solid keeps this from counting. How much of it would form wasn't calculated. Any metal from the precursor by itself grows at this compound face's rates, though it would soon cover the face, so such growth may be false. As the precursor lands, a ligand already lets go of much of its hold on the metal, so its binding includes that, and its first barriers aren't those of the whole molecule. Whether a search finds such a form is partly chance, and can make similar precursors' binding differ by over 2 eV. The precursor's carbon has no sink in the model's main runs, so any that stays shuts the face, and limits the growth by assumption. A lack of deposition by the precursor alone, or a window's upper end, is therefore no sign that it's stable. In the other limit, if its carbon can also become graphite with no barrier, which may be too easy, the precursor alone first goes on depositing at 625 °C in rev-vdW-DF2. Only bare C atoms and chains become graphite, so any other fragments can jam the face, and delay that by over 100 K. At 100 °C in rev-vdW-DF2; 200 °C in optB88-vdW the cycles don't settle, but swing, and their mean is given. Such swings need the model's uniform layer, and may not be real. Near or below the simulated amounts of N*, DFT's layers rebuild the face or react, so their saturation is unsure, and a real face may go on reacting."}, {"member": "[Cu(iPr-amd)]2", "note": "None up to 923 K in rev-vdW-DF2, r²SCAN+rVV10, optB88-vdW and RPBE. As the precursor lands, a ligand already lets go of much of its hold on the metal, so its binding includes that, and its first barriers aren't those of the whole molecule. Whether a search finds such a form is partly chance, and can make similar precursors' binding differ by over 2 eV. The precursor's carbon has no sink in the model's main runs, so any that stays shuts the face, and limits the growth by assumption. A lack of deposition by the precursor alone, or a window's upper end, is therefore no sign that it's stable. In the other limit, if its carbon can also become graphite with no barrier, which may be too easy, the precursor alone still stops up to 650 °C in rev-vdW-DF2. Other residues, or fragments that don't reach bare C, can still shut the face, so that is no sign of stability either. Near or below the simulated amounts of CH* and N*, DFT's layers rebuild the face or react, so their saturation is unsure, and a real face may go on reacting."}, {"member": "[CuCl]3", "note": "None up to 923 K in rev-vdW-DF2 and r²SCAN+rVV10. With shared crowding, 348 K. The cycles already deposit from 323 K in rev-vdW-DF2 (solid AlCl3), and only the favouring of that solid keeps this from counting. How much of it would form wasn't calculated. For this halide the functionals may err downhill. rev-vdW-DF2's enthalpy of 1/4 [CuCl]4(g) → Cu(s) + 1/2 Cl2(g) at 25 °C is 0.72 eV, 28% under ωB97M-V's 1.00 (which uses the metal's measured sublimation), and optB88-vdW's is near it. So their growth, above all by the precursor alone, may be false or begin too cold. Any metal from the precursor by itself grows at this compound face's rates, though it would soon cover the face, so such growth may be false. AlCl3 leaves as fast as its vapour pressure in the model allows at 50 °C in rev-vdW-DF2; 75 to 100 °C in r²SCAN+rVV10; 75 °C in optB88-vdW. That rate is an upper bound, and the pressure can be several powers of ten off, so any etching, onset or end of growth there is unsure. In rev-vdW-DF2 CuCl's dose is over 10,000 times its vapour pressure at 50 °C, so it would probably just condense there. The model doesn't let it, so any growth there may be false. In rev-vdW-DF2 at 50 to 400 °C a dose converts or removes nearly all of the main solid in the one layer within reach, so with a deeper reach it might go on. Near or below the simulated amounts of Cu*, CH3*, CH* and Cl*, DFT's layers rebuild the face or react, so their saturation is unsure, and a real face may go on reacting.", "optB88-vdW": 373.0, "RPBE": 398.0}, {"member": "[CuI]3", "note": "None up to 923 K in r²SCAN+rVV10 and optB88-vdW. Perhaps lower in rev-vdW-DF2. With shared crowding, 348 K. The cycles already deposit from 373 K in optB88-vdW (solid CuI), and only the favouring of that solid keeps this from counting. How much of it would form wasn't calculated. For this halide the functionals may err downhill. rev-vdW-DF2's enthalpy of 1/4 [CuI]4(g) → Cu(s) + 1/2 I2(g) at 25 °C is 0.16 eV, 62% under ωB97M-V's 0.42 (which uses the metal's measured sublimation), and optB88-vdW's is near it. So their growth, above all by the precursor alone, may be false or begin too cold. Any metal from the precursor by itself grows at this compound face's rates, though it would soon cover the face, so such growth may be false. AlI3 leaves as fast as its vapour pressure in the model allows at 75 °C in optB88-vdW. That rate is an upper bound, and the pressure can be several powers of ten off, so any etching, onset or end of growth there is unsure. In rev-vdW-DF2 CuI's dose is over 10,000 times its vapour pressure at 50 to 175 °C, so it would probably just condense there. The model doesn't let it, so any growth there may be false. In rev-vdW-DF2 at 50 to 225 °C a dose converts or removes nearly all of the main solid in the one layer within reach, so with a deeper reach it might go on. Near or below the simulated amounts of Cu*, CH3*, CH* and I*, DFT's layers rebuild the face or react, so their saturation is unsure, and a real face may go on reacting.", "rev-vdW-DF2": 323.0, "RPBE": 398.0}], "agreement": {"margin": 25.0, "all methods but RPBE": {"on_each_member's_sign": {"agree": 0, "disagree": 0}, "on_each_pair's_order": {"agree": 0, "disagree": 0}}, "all methods": {"on_each_member's_sign": {"agree": 3, "disagree": 0}, "on_each_pair's_order": {"agree": 0, "disagree": 0, "too_close_to_tell": 1}}, "RPBE against rev-vdW-DF2": {"on_each_member's_sign": {"agree": 2, "disagree": 0}, "on_each_pair's_order": {"agree": 0, "disagree": 0, "too_close_to_tell": 1}, "mean_difference": 75.0, "mean_absolute_difference_as_percent_of_the_mean_size": 23.2, "mean_absolute_difference_in_changes_between_members_as_percent_of_their_mean_size": null}}}, {"quantity": "the lowest temperature at which the precursor by itself goes on depositing its metal, or a carbide, nitride, oxide or phosphide of it, in K", "methods_and_checks": ["Our own mean-field simulations of thermal ALD on one face of the film, every 25 °C from 50 to 650 °C, with rate constants from plane-wave DFT: rev-vdW-DF2's structures and vibrations, and each functional's single points. Doses are 10 Pa of the precursor for 2 s and 100 Pa of each co-reactant for 10 s. optB88-vdW is close kin to rev-vdW-DF2, and RPBE has no dispersion, which can give a molecule a false barrier to landing. The model has only the film's own surface and buries free carbon only where a quantity says so, so it can miss the decomposition that ends a real window. It assumes that by-products never return, so that an uphill cycle can run, that a dose of Si or B limits itself, and that just one layer of a compound film can react in a cycle, and mixes freely. It also assumes that H and a co-reactant's own species don't crowd the precursor's, though in DFT's layers they do. Many windows rest on that, so a note gives rev-vdW-DF2's value with shared crowding where it differs. Each cycle has its own list of steps, whose choice can change a carbon-bearing precursor's growth hundreds of times, and decide whether there is any. A full layer can jam, since a step's products need their whole size in it, which can give a false lack of growth. Growth can be very sensitive to those sizes: making one residue 7% smaller cut one cycle's a hundredfold, and giving fragments that differ only in H their own sizes, in place of one, moved some onsets by over 200 K, in several functionals alike. Growth counts as the film's where it's near its composition, the precursor doesn't go on depositing with its residues, and no one foreign solid stays favoured, with over one atom a nm² of its foreign elements on the face, through all the doses (in unlimited growth, the precursor's) of the last cycle, or of most of the last ones where they swing. One usually is after some dose, so a real film may be impure. Growth doesn't count as self-limited where a longer dose of the precursor, or of a co-reactant with Al or Zn, was found to raise the deposit steeply, to several layers. All four functionals put every checked deposition from a halide, a carbonyl or RuO4 too far uphill, by about half of its enthalpy's mean size, so a lack of growth, or etching, may be false even where they agree. This model missed our pass mark against published processes (70% of each outcome right, and temperatures within 50 K, better than guessing their median and 75% in order). So did an earlier version, whose cases guided its changes. It ran at its own doses, on flat faces, and is fitted to no case, but wasn't built blind to any. Growth counted, self-limited or not, at any temperature that the paper tried, unless one foreign solid stayed favoured. The figures are rev-vdW-DF2's. Its new cases are too few for a pass. Of 6 processes that grew the metal, it grew it in 3, but all of those are just old cases with one more dose. In 6 that grew an oxide or a nitride, it grew no metal, but nothing else either. For 7 precursors, its temperatures of decomposition were a mean 219 K from the published ones (42% of the absolute temperature; +162 K with its sign), or 120 K (23%; +40 K) if their carbon can become graphite, against 85 K for guessing their median. Many of the published ones are only upper bounds, and one is disputed. On the old cases, which are no test of the changes, it grew the metal in 19 of the 24 that did (RPBE in 4, and rev-vdW-DF2 in 2 if every adsorbate crowds every other), and wrongly in 3 of the 11 that didn't. It was off by 78 K (16%; +58 K) in 18 lowest reported temperatures of growth, against 47 K for guessing, and by 267 K (50%; +255 K) in 8 of decomposition, or 126 K (24%; +37 K) with graphite, against 86 K. Temperatures outside 50 to 650 °C count as those ends, and without graphite 9 of the 15 precursors didn't decompose below 650 °C. Most of the processes that grew the metal burn the ligands of Ru, Rh or Ir, and none confirms the model's growth from a chloride, or of a silicide or an aluminide. The model also missed our pass mark on published processes for Co, Cu, Ni, Pt, W and four nitrides, with no silicide or aluminide among them. They were listed beforehand, but the model was then changed after runs on closely related cycles, and a few weren't calculated. In rev-vdW-DF2 it grew the metal in 13 of 15 that did (7 if every adsorbate crowds every other, and 4 in RPBE), though two of those were only a Cu precursor's own decomposition. The count stayed at 13 until more of nitrogen's steps were added, which made it 14, but that came after these results had been seen, so the gain is no test. It grew the metal in just 2 of 12 more that had been set aside as poorer tests. It grew a conducting nitride in 2 of 10 that did, and only from 450 °C. Of 28 that gave an oxide, another nitride or nothing, it wrongly grew the conductor in 11 (4 with that crowding), and nothing in 14. With O₂ or O₃ as the only co-reactant, all 12 processes of Co, Cu, Ni and W really gave oxides, but it gave the metal in 7. It was off by a mean 122 K (23% of the absolute temperature; +89 K with its sign) in 11 lowest reported temperatures of growth, most of all on the nitrides, against 79 K for guessing their median. In 11 temperatures of decomposition, many only bounds and none on Cu or Ni, it was off by 264 K (51%; +264 K), or 135 K (26%; +84 K) with graphite, against 66 K. Those figures count as 650 °C the 2 that didn't grow below that, and the 7 that didn't decompose (1 with graphite)."], "members": [{"member": "Cu(P(CH3)3)(acac)", "note": "No temperature can be given in rev-vdW-DF2, r²SCAN+rVV10, optB88-vdW and RPBE. As the precursor lands, a ligand already lets go of much of its hold on the metal, so its binding includes that, and its first barriers aren't those of the whole molecule. Whether a search finds such a form is partly chance, and can make similar precursors' binding differ by over 2 eV. The precursor's carbon has no sink in the model's main runs, so any that stays shuts the face, and limits the growth by assumption. A lack of deposition by the precursor alone, or a window's upper end, is therefore no sign that it's stable. In the other limit, if its carbon can also become graphite with no barrier, which may be too easy, the precursor alone still stops up to 650 °C in rev-vdW-DF2. Other residues, or fragments that don't reach bare C, can still shut the face, so that is no sign of stability either. Near or below the simulated amounts of O*, DFT's layers rebuild the face or react, so their saturation is unsure, and a real face may go on reacting."}, {"member": "Cu(P(CH3)3)Cp", "note": "No temperature can be given in rev-vdW-DF2, r²SCAN+rVV10, optB88-vdW and RPBE. As the precursor lands, a ligand already lets go of much of its hold on the metal, so its binding includes that, and its first barriers aren't those of the whole molecule. Whether a search finds such a form is partly chance, and can make similar precursors' binding differ by over 2 eV. The precursor's carbon has no sink in the model's main runs, so any that stays shuts the face, and limits the growth by assumption. A lack of deposition by the precursor alone, or a window's upper end, is therefore no sign that it's stable. In the other limit, if its carbon can also become graphite with no barrier, which may be too easy, the precursor alone first goes on depositing at 325 °C in rev-vdW-DF2. Only bare C atoms and chains become graphite, so any other fragments can jam the face, and delay that by over 100 K. Near or below the simulated amounts of Cu*, CH3* and CH*, DFT's layers rebuild the face or react, so their saturation is unsure, and a real face may go on reacting."}, {"member": "Cu(acac)2", "note": "No temperature can be given in rev-vdW-DF2, r²SCAN+rVV10, optB88-vdW and RPBE. As the precursor lands, a ligand already lets go of much of its hold on the metal, so its binding includes that, and its first barriers aren't those of the whole molecule. Whether a search finds such a form is partly chance, and can make similar precursors' binding differ by over 2 eV. The precursor's carbon has no sink in the model's main runs, so any that stays shuts the face, and limits the growth by assumption. A lack of deposition by the precursor alone, or a window's upper end, is therefore no sign that it's stable. In the other limit, if its carbon can also become graphite with no barrier, which may be too easy, the precursor alone still stops up to 650 °C in rev-vdW-DF2. Other residues, or fragments that don't reach bare C, can still shut the face, so that is no sign of stability either. Near or below the simulated amounts of O*, DFT's layers rebuild the face or react, so their saturation is unsure, and a real face may go on reacting."}, {"member": "Cu(dmap)2", "note": "No temperature can be given in rev-vdW-DF2, r²SCAN+rVV10, optB88-vdW and RPBE. As the precursor lands, a ligand already lets go of much of its hold on the metal, so its binding includes that, and its first barriers aren't those of the whole molecule. Whether a search finds such a form is partly chance, and can make similar precursors' binding differ by over 2 eV. The precursor's carbon has no sink in the model's main runs, so any that stays shuts the face, and limits the growth by assumption. A lack of deposition by the precursor alone, or a window's upper end, is therefore no sign that it's stable. In the other limit, if its carbon can also become graphite with no barrier, which may be too easy, the precursor alone still stops up to 650 °C in rev-vdW-DF2. Other residues, or fragments that don't reach bare C, can still shut the face, so that is no sign of stability either. Near or below the simulated amounts of dmap* and O*, DFT's layers rebuild the face or react, so their saturation is unsure, and a real face may go on reacting."}, {"member": "Cu(hfac)(cod)", "note": "No temperature can be given in rev-vdW-DF2, r²SCAN+rVV10, optB88-vdW and RPBE. As the precursor lands, a ligand already lets go of much of its hold on the metal, so its binding includes that, and its first barriers aren't those of the whole molecule. Whether a search finds such a form is partly chance, and can make similar precursors' binding differ by over 2 eV. The precursor's carbon has no sink in the model's main runs, so any that stays shuts the face, and limits the growth by assumption. A lack of deposition by the precursor alone, or a window's upper end, is therefore no sign that it's stable. In the other limit, if its carbon can also become graphite with no barrier, which may be too easy, the precursor alone still stops up to 650 °C in rev-vdW-DF2. Other residues, or fragments that don't reach bare C, can still shut the face, so that is no sign of stability either. Near or below the simulated amounts of F* and O*, DFT's layers rebuild the face or react, so their saturation is unsure, and a real face may go on reacting."}, {"member": "Cu(hfac)(vtms)", "note": "No temperature can be given in rev-vdW-DF2, r²SCAN+rVV10, optB88-vdW and RPBE. The precursor's carbon has no sink in the model's main runs, so any that stays shuts the face, and limits the growth by assumption. A lack of deposition by the precursor alone, or a window's upper end, is therefore no sign that it's stable. In the other limit, if its carbon can also become graphite with no barrier, which may be too easy, the precursor alone still stops up to 650 °C in rev-vdW-DF2. Other residues, or fragments that don't reach bare C, can still shut the face, so that is no sign of stability either. Near or below the simulated amounts of F* and O*, DFT's layers rebuild the face or react, so their saturation is unsure, and a real face may go on reacting."}, {"member": "Cu(hfac)2", "note": "No temperature can be given in rev-vdW-DF2, r²SCAN+rVV10, optB88-vdW and RPBE. As the precursor lands, a ligand already lets go of much of its hold on the metal, so its binding includes that, and its first barriers aren't those of the whole molecule. Whether a search finds such a form is partly chance, and can make similar precursors' binding differ by over 2 eV. The precursor's carbon has no sink in the model's main runs, so any that stays shuts the face, and limits the growth by assumption. A lack of deposition by the precursor alone, or a window's upper end, is therefore no sign that it's stable. In the other limit, if its carbon can also become graphite with no barrier, which may be too easy, the precursor alone still stops up to 650 °C in rev-vdW-DF2. Other residues, or fragments that don't reach bare C, can still shut the face, so that is no sign of stability either. Near or below the simulated amounts of F* and O*, DFT's layers rebuild the face or react, so their saturation is unsure, and a real face may go on reacting."}, {"member": "[Cu(Me-amd)]2", "note": "No temperature can be given in RPBE. With shared crowding, none. Any metal from the precursor by itself grows at this compound face's rates, though it would soon cover the face, so such growth may be false. As the precursor lands, a ligand already lets go of much of its hold on the metal, so its binding includes that, and its first barriers aren't those of the whole molecule. Whether a search finds such a form is partly chance, and can make similar precursors' binding differ by over 2 eV. The precursor's carbon has no sink in the model's main runs, so any that stays shuts the face, and limits the growth by assumption. A lack of deposition by the precursor alone, or a window's upper end, is therefore no sign that it's stable. In the other limit, if its carbon can also become graphite with no barrier, which may be too easy, the precursor alone first goes on depositing at 625 °C in rev-vdW-DF2. Only bare C atoms and chains become graphite, so any other fragments can jam the face, and delay that by over 100 K. Near or below the simulated amounts of N*, DFT's layers rebuild the face or react, so their saturation is unsure, and a real face may go on reacting.", "rev-vdW-DF2": 848.0, "r²SCAN+rVV10": 923.0, "optB88-vdW": 873.0}, {"member": "[Cu(iPr-amd)]2", "note": "No temperature can be given in rev-vdW-DF2, r²SCAN+rVV10, optB88-vdW and RPBE. As the precursor lands, a ligand already lets go of much of its hold on the metal, so its binding includes that, and its first barriers aren't those of the whole molecule. Whether a search finds such a form is partly chance, and can make similar precursors' binding differ by over 2 eV. The precursor's carbon has no sink in the model's main runs, so any that stays shuts the face, and limits the growth by assumption. A lack of deposition by the precursor alone, or a window's upper end, is therefore no sign that it's stable. In the other limit, if its carbon can also become graphite with no barrier, which may be too easy, the precursor alone still stops up to 650 °C in rev-vdW-DF2. Other residues, or fragments that don't reach bare C, can still shut the face, so that is no sign of stability either. Near or below the simulated amounts of CH* and N*, DFT's layers rebuild the face or react, so their saturation is unsure, and a real face may go on reacting."}, {"member": "[CuCl]3", "note": "None up to 923 K in RPBE. For this halide the functionals may err downhill. rev-vdW-DF2's enthalpy of 1/4 [CuCl]4(g) → Cu(s) + 1/2 Cl2(g) at 25 °C is 0.72 eV, 28% under ωB97M-V's 1.00 (which uses the metal's measured sublimation), and optB88-vdW's is near it. So their growth, above all by the precursor alone, may be false or begin too cold. Any metal from the precursor by itself grows at this compound face's rates, though it would soon cover the face, so such growth may be false. In rev-vdW-DF2 CuCl's dose is over 10,000 times its vapour pressure at 50 °C, so it would probably just condense there. The model doesn't let it, so any growth there may be false. Near or below the simulated amounts of Cu* and Cl*, DFT's layers rebuild the face or react, so their saturation is unsure, and a real face may go on reacting.", "rev-vdW-DF2": 748.0, "r²SCAN+rVV10": 798.0, "optB88-vdW": 798.0}, {"member": "[CuI]3", "note": "For this halide the functionals may err downhill. rev-vdW-DF2's enthalpy of 1/4 [CuI]4(g) → Cu(s) + 1/2 I2(g) at 25 °C is 0.16 eV, 62% under ωB97M-V's 0.42 (which uses the metal's measured sublimation), and optB88-vdW's is near it. So their growth, above all by the precursor alone, may be false or begin too cold. Any metal from the precursor by itself grows at this compound face's rates, though it would soon cover the face, so such growth may be false. In rev-vdW-DF2 CuI's dose is over 10,000 times its vapour pressure at 50 to 175 °C, so it would probably just condense there. The model doesn't let it, so any growth there may be false. Near or below the simulated amounts of Cu* and I*, DFT's layers rebuild the face or react, so their saturation is unsure, and a real face may go on reacting.", "rev-vdW-DF2": 398.0, "r²SCAN+rVV10": 498.0, "optB88-vdW": 398.0, "RPBE": 498.0}], "agreement": {"margin": 25.0, "all methods but RPBE": {"on_each_member's_sign": {"agree": 3, "disagree": 0}, "on_each_pair's_order": {"agree": 3, "disagree": 0}}, "all methods": {"on_each_member's_sign": {"agree": 3, "disagree": 0}, "on_each_pair's_order": {"agree": 3, "disagree": 0}}, "r²SCAN+rVV10 against rev-vdW-DF2": {"on_each_member's_sign": {"agree": 3, "disagree": 0}, "on_each_pair's_order": {"agree": 3, "disagree": 0}, "mean_difference": 75.0, "mean_absolute_difference_as_percent_of_the_mean_size": 11.3, "mean_absolute_difference_in_changes_between_members_as_percent_of_their_mean_size": 11.1}, "optB88-vdW against rev-vdW-DF2": {"on_each_member's_sign": {"agree": 3, "disagree": 0}, "on_each_pair's_order": {"agree": 3, "disagree": 0}, "mean_difference": 25.0, "mean_absolute_difference_as_percent_of_the_mean_size": 3.8, "mean_absolute_difference_in_changes_between_members_as_percent_of_their_mean_size": 11.1}}}, {"quantity": "the lowest temperature at which one dose of the precursor by itself leaves a C atom a nm² in broken ligands, in K", "methods_and_checks": ["Our own mean-field simulations of thermal ALD on one face of the film, every 25 °C from 50 to 650 °C, with rate constants from plane-wave DFT: rev-vdW-DF2's structures and vibrations, and each functional's single points. Doses are 10 Pa of the precursor for 2 s and 100 Pa of each co-reactant for 10 s. optB88-vdW is close kin to rev-vdW-DF2, and RPBE has no dispersion, which can give a molecule a false barrier to landing. The model has only the film's own surface and buries free carbon only where a quantity says so, so it can miss the decomposition that ends a real window. It assumes that by-products never return, so that an uphill cycle can run, that a dose of Si or B limits itself, and that just one layer of a compound film can react in a cycle, and mixes freely. It also assumes that H and a co-reactant's own species don't crowd the precursor's, though in DFT's layers they do. Many windows rest on that, so a note gives rev-vdW-DF2's value with shared crowding where it differs. Each cycle has its own list of steps, whose choice can change a carbon-bearing precursor's growth hundreds of times, and decide whether there is any. A full layer can jam, since a step's products need their whole size in it, which can give a false lack of growth. Growth can be very sensitive to those sizes: making one residue 7% smaller cut one cycle's a hundredfold, and giving fragments that differ only in H their own sizes, in place of one, moved some onsets by over 200 K, in several functionals alike. Growth counts as the film's where it's near its composition, the precursor doesn't go on depositing with its residues, and no one foreign solid stays favoured, with over one atom a nm² of its foreign elements on the face, through all the doses (in unlimited growth, the precursor's) of the last cycle, or of most of the last ones where they swing. One usually is after some dose, so a real film may be impure. Growth doesn't count as self-limited where a longer dose of the precursor, or of a co-reactant with Al or Zn, was found to raise the deposit steeply, to several layers. All four functionals put every checked deposition from a halide, a carbonyl or RuO4 too far uphill, by about half of its enthalpy's mean size, so a lack of growth, or etching, may be false even where they agree. This model missed our pass mark against published processes (70% of each outcome right, and temperatures within 50 K, better than guessing their median and 75% in order). So did an earlier version, whose cases guided its changes. It ran at its own doses, on flat faces, and is fitted to no case, but wasn't built blind to any. Growth counted, self-limited or not, at any temperature that the paper tried, unless one foreign solid stayed favoured. The figures are rev-vdW-DF2's. Its new cases are too few for a pass. Of 6 processes that grew the metal, it grew it in 3, but all of those are just old cases with one more dose. In 6 that grew an oxide or a nitride, it grew no metal, but nothing else either. For 7 precursors, its temperatures of decomposition were a mean 219 K from the published ones (42% of the absolute temperature; +162 K with its sign), or 120 K (23%; +40 K) if their carbon can become graphite, against 85 K for guessing their median. Many of the published ones are only upper bounds, and one is disputed. On the old cases, which are no test of the changes, it grew the metal in 19 of the 24 that did (RPBE in 4, and rev-vdW-DF2 in 2 if every adsorbate crowds every other), and wrongly in 3 of the 11 that didn't. It was off by 78 K (16%; +58 K) in 18 lowest reported temperatures of growth, against 47 K for guessing, and by 267 K (50%; +255 K) in 8 of decomposition, or 126 K (24%; +37 K) with graphite, against 86 K. Temperatures outside 50 to 650 °C count as those ends, and without graphite 9 of the 15 precursors didn't decompose below 650 °C. Most of the processes that grew the metal burn the ligands of Ru, Rh or Ir, and none confirms the model's growth from a chloride, or of a silicide or an aluminide. The model also missed our pass mark on published processes for Co, Cu, Ni, Pt, W and four nitrides, with no silicide or aluminide among them. They were listed beforehand, but the model was then changed after runs on closely related cycles, and a few weren't calculated. In rev-vdW-DF2 it grew the metal in 13 of 15 that did (7 if every adsorbate crowds every other, and 4 in RPBE), though two of those were only a Cu precursor's own decomposition. The count stayed at 13 until more of nitrogen's steps were added, which made it 14, but that came after these results had been seen, so the gain is no test. It grew the metal in just 2 of 12 more that had been set aside as poorer tests. It grew a conducting nitride in 2 of 10 that did, and only from 450 °C. Of 28 that gave an oxide, another nitride or nothing, it wrongly grew the conductor in 11 (4 with that crowding), and nothing in 14. With O₂ or O₃ as the only co-reactant, all 12 processes of Co, Cu, Ni and W really gave oxides, but it gave the metal in 7. It was off by a mean 122 K (23% of the absolute temperature; +89 K with its sign) in 11 lowest reported temperatures of growth, most of all on the nitrides, against 79 K for guessing their median. In 11 temperatures of decomposition, many only bounds and none on Cu or Ni, it was off by 264 K (51%; +264 K), or 135 K (26%; +84 K) with graphite, against 66 K. Those figures count as 650 °C the 2 that didn't grow below that, and the 7 that didn't decompose (1 with graphite)."], "members": [{"member": "Cu(P(CH3)3)(acac)", "note": "Perhaps lower in rev-vdW-DF2, r²SCAN+rVV10, optB88-vdW and RPBE. As the precursor lands, a ligand already lets go of much of its hold on the metal, so its binding includes that, and its first barriers aren't those of the whole molecule. Whether a search finds such a form is partly chance, and can make similar precursors' binding differ by over 2 eV. The precursor's carbon has no sink in the model's main runs, so any that stays shuts the face, and limits the growth by assumption. A lack of deposition by the precursor alone, or a window's upper end, is therefore no sign that it's stable. In the other limit, if its carbon can also become graphite with no barrier, which may be too easy, the precursor alone still stops up to 650 °C in rev-vdW-DF2. Other residues, or fragments that don't reach bare C, can still shut the face, so that is no sign of stability either. Near or below the simulated amounts of O*, DFT's layers rebuild the face or react, so their saturation is unsure, and a real face may go on reacting.", "rev-vdW-DF2": 323.0, "r²SCAN+rVV10": 323.0, "optB88-vdW": 323.0, "RPBE": 323.0}, {"member": "Cu(P(CH3)3)Cp", "note": "As the precursor lands, a ligand already lets go of much of its hold on the metal, so its binding includes that, and its first barriers aren't those of the whole molecule. Whether a search finds such a form is partly chance, and can make similar precursors' binding differ by over 2 eV. The precursor's carbon has no sink in the model's main runs, so any that stays shuts the face, and limits the growth by assumption. A lack of deposition by the precursor alone, or a window's upper end, is therefore no sign that it's stable. In the other limit, if its carbon can also become graphite with no barrier, which may be too easy, the precursor alone first goes on depositing at 325 °C in rev-vdW-DF2. Only bare C atoms and chains become graphite, so any other fragments can jam the face, and delay that by over 100 K. Near or below the simulated amounts of Cu*, CH3* and CH*, DFT's layers rebuild the face or react, so their saturation is unsure, and a real face may go on reacting.", "rev-vdW-DF2": 448.0, "r²SCAN+rVV10": 398.0, "optB88-vdW": 448.0, "RPBE": 523.0}, {"member": "Cu(acac)2", "note": "Perhaps lower in rev-vdW-DF2, r²SCAN+rVV10, optB88-vdW and RPBE. As the precursor lands, a ligand already lets go of much of its hold on the metal, so its binding includes that, and its first barriers aren't those of the whole molecule. Whether a search finds such a form is partly chance, and can make similar precursors' binding differ by over 2 eV. The precursor's carbon has no sink in the model's main runs, so any that stays shuts the face, and limits the growth by assumption. A lack of deposition by the precursor alone, or a window's upper end, is therefore no sign that it's stable. In the other limit, if its carbon can also become graphite with no barrier, which may be too easy, the precursor alone still stops up to 650 °C in rev-vdW-DF2. Other residues, or fragments that don't reach bare C, can still shut the face, so that is no sign of stability either. Near or below the simulated amounts of O*, DFT's layers rebuild the face or react, so their saturation is unsure, and a real face may go on reacting.", "rev-vdW-DF2": 323.0, "r²SCAN+rVV10": 323.0, "optB88-vdW": 323.0, "RPBE": 323.0}, {"member": "Cu(dmap)2", "note": "Perhaps lower in RPBE. With shared crowding, 398 K. As the precursor lands, a ligand already lets go of much of its hold on the metal, so its binding includes that, and its first barriers aren't those of the whole molecule. Whether a search finds such a form is partly chance, and can make similar precursors' binding differ by over 2 eV. The precursor's carbon has no sink in the model's main runs, so any that stays shuts the face, and limits the growth by assumption. A lack of deposition by the precursor alone, or a window's upper end, is therefore no sign that it's stable. In the other limit, if its carbon can also become graphite with no barrier, which may be too easy, the precursor alone still stops up to 650 °C in rev-vdW-DF2. Other residues, or fragments that don't reach bare C, can still shut the face, so that is no sign of stability either. Near or below the simulated amounts of dmap* and O*, DFT's layers rebuild the face or react, so their saturation is unsure, and a real face may go on reacting.", "rev-vdW-DF2": 423.0, "r²SCAN+rVV10": 423.0, "optB88-vdW": 448.0, "RPBE": 323.0}, {"member": "Cu(hfac)(cod)", "note": "Perhaps lower in rev-vdW-DF2, r²SCAN+rVV10, optB88-vdW and RPBE. As the precursor lands, a ligand already lets go of much of its hold on the metal, so its binding includes that, and its first barriers aren't those of the whole molecule. Whether a search finds such a form is partly chance, and can make similar precursors' binding differ by over 2 eV. The precursor's carbon has no sink in the model's main runs, so any that stays shuts the face, and limits the growth by assumption. A lack of deposition by the precursor alone, or a window's upper end, is therefore no sign that it's stable. In the other limit, if its carbon can also become graphite with no barrier, which may be too easy, the precursor alone still stops up to 650 °C in rev-vdW-DF2. Other residues, or fragments that don't reach bare C, can still shut the face, so that is no sign of stability either. Near or below the simulated amounts of F* and O*, DFT's layers rebuild the face or react, so their saturation is unsure, and a real face may go on reacting.", "rev-vdW-DF2": 323.0, "r²SCAN+rVV10": 323.0, "optB88-vdW": 323.0, "RPBE": 323.0}, {"member": "Cu(hfac)(vtms)", "note": "Perhaps lower in rev-vdW-DF2, r²SCAN+rVV10, optB88-vdW and RPBE. The precursor's carbon has no sink in the model's main runs, so any that stays shuts the face, and limits the growth by assumption. A lack of deposition by the precursor alone, or a window's upper end, is therefore no sign that it's stable. In the other limit, if its carbon can also become graphite with no barrier, which may be too easy, the precursor alone still stops up to 650 °C in rev-vdW-DF2. Other residues, or fragments that don't reach bare C, can still shut the face, so that is no sign of stability either. Near or below the simulated amounts of F* and O*, DFT's layers rebuild the face or react, so their saturation is unsure, and a real face may go on reacting.", "rev-vdW-DF2": 323.0, "r²SCAN+rVV10": 323.0, "optB88-vdW": 323.0, "RPBE": 323.0}, {"member": "Cu(hfac)2", "note": "Perhaps lower in rev-vdW-DF2, r²SCAN+rVV10, optB88-vdW and RPBE. As the precursor lands, a ligand already lets go of much of its hold on the metal, so its binding includes that, and its first barriers aren't those of the whole molecule. Whether a search finds such a form is partly chance, and can make similar precursors' binding differ by over 2 eV. The precursor's carbon has no sink in the model's main runs, so any that stays shuts the face, and limits the growth by assumption. A lack of deposition by the precursor alone, or a window's upper end, is therefore no sign that it's stable. In the other limit, if its carbon can also become graphite with no barrier, which may be too easy, the precursor alone still stops up to 650 °C in rev-vdW-DF2. Other residues, or fragments that don't reach bare C, can still shut the face, so that is no sign of stability either. Near or below the simulated amounts of F* and O*, DFT's layers rebuild the face or react, so their saturation is unsure, and a real face may go on reacting.", "rev-vdW-DF2": 323.0, "r²SCAN+rVV10": 323.0, "optB88-vdW": 323.0, "RPBE": 323.0}, {"member": "[Cu(Me-amd)]2", "note": "Perhaps lower in rev-vdW-DF2, r²SCAN+rVV10, optB88-vdW and RPBE. Any metal from the precursor by itself grows at this compound face's rates, though it would soon cover the face, so such growth may be false. As the precursor lands, a ligand already lets go of much of its hold on the metal, so its binding includes that, and its first barriers aren't those of the whole molecule. Whether a search finds such a form is partly chance, and can make similar precursors' binding differ by over 2 eV. The precursor's carbon has no sink in the model's main runs, so any that stays shuts the face, and limits the growth by assumption. A lack of deposition by the precursor alone, or a window's upper end, is therefore no sign that it's stable. In the other limit, if its carbon can also become graphite with no barrier, which may be too easy, the precursor alone first goes on depositing at 625 °C in rev-vdW-DF2. Only bare C atoms and chains become graphite, so any other fragments can jam the face, and delay that by over 100 K. Near or below the simulated amounts of N*, DFT's layers rebuild the face or react, so their saturation is unsure, and a real face may go on reacting.", "rev-vdW-DF2": 323.0, "r²SCAN+rVV10": 323.0, "optB88-vdW": 323.0, "RPBE": 323.0}, {"member": "[Cu(iPr-amd)]2", "note": "Perhaps lower in rev-vdW-DF2, r²SCAN+rVV10, optB88-vdW and RPBE. As the precursor lands, a ligand already lets go of much of its hold on the metal, so its binding includes that, and its first barriers aren't those of the whole molecule. Whether a search finds such a form is partly chance, and can make similar precursors' binding differ by over 2 eV. The precursor's carbon has no sink in the model's main runs, so any that stays shuts the face, and limits the growth by assumption. A lack of deposition by the precursor alone, or a window's upper end, is therefore no sign that it's stable. In the other limit, if its carbon can also become graphite with no barrier, which may be too easy, the precursor alone still stops up to 650 °C in rev-vdW-DF2. Other residues, or fragments that don't reach bare C, can still shut the face, so that is no sign of stability either. Near or below the simulated amounts of CH* and N*, DFT's layers rebuild the face or react, so their saturation is unsure, and a real face may go on reacting.", "rev-vdW-DF2": 323.0, "r²SCAN+rVV10": 323.0, "optB88-vdW": 323.0, "RPBE": 323.0}], "agreement": {"margin": 25.0, "all methods but RPBE": {"on_each_member's_sign": {"agree": 9, "disagree": 0}, "on_each_pair's_order": {"agree": 14, "disagree": 0, "too_close_to_tell": 22}}, "all methods": {"on_each_member's_sign": {"agree": 9, "disagree": 0}, "on_each_pair's_order": {"agree": 7, "disagree": 0, "too_close_to_tell": 29}}, "r²SCAN+rVV10 against rev-vdW-DF2": {"on_each_member's_sign": {"agree": 9, "disagree": 0}, "on_each_pair's_order": {"agree": 14, "disagree": 0, "too_close_to_tell": 22}, "mean_difference": -5.56, "mean_absolute_difference_as_percent_of_the_mean_size": 1.6, "mean_absolute_difference_in_changes_between_members_as_percent_of_their_mean_size": 25.0}, "optB88-vdW against rev-vdW-DF2": {"on_each_member's_sign": {"agree": 9, "disagree": 0}, "on_each_pair's_order": {"agree": 14, "disagree": 0, "too_close_to_tell": 22}, "mean_difference": 2.78, "mean_absolute_difference_as_percent_of_the_mean_size": 0.8, "mean_absolute_difference_in_changes_between_members_as_percent_of_their_mean_size": 12.5}, "RPBE against rev-vdW-DF2": {"on_each_member's_sign": {"agree": 9, "disagree": 0}, "on_each_pair's_order": {"agree": 7, "disagree": 0, "too_close_to_tell": 29}, "mean_difference": -2.78, "mean_absolute_difference_as_percent_of_the_mean_size": 5.6, "mean_absolute_difference_in_changes_between_members_as_percent_of_their_mean_size": 87.5}}}, {"quantity": "the lowest temperature at which the precursor by itself goes on depositing if its carbon can also become graphite with no barrier, in K", "methods_and_checks": ["Our own mean-field simulations of thermal ALD on one face of the film, every 25 °C from 50 to 650 °C, with rate constants from plane-wave DFT: rev-vdW-DF2's structures and vibrations, and each functional's single points. Doses are 10 Pa of the precursor for 2 s and 100 Pa of each co-reactant for 10 s. optB88-vdW is close kin to rev-vdW-DF2, and RPBE has no dispersion, which can give a molecule a false barrier to landing. The model has only the film's own surface and buries free carbon only where a quantity says so, so it can miss the decomposition that ends a real window. It assumes that by-products never return, so that an uphill cycle can run, that a dose of Si or B limits itself, and that just one layer of a compound film can react in a cycle, and mixes freely. It also assumes that H and a co-reactant's own species don't crowd the precursor's, though in DFT's layers they do. Many windows rest on that, so a note gives rev-vdW-DF2's value with shared crowding where it differs. Each cycle has its own list of steps, whose choice can change a carbon-bearing precursor's growth hundreds of times, and decide whether there is any. A full layer can jam, since a step's products need their whole size in it, which can give a false lack of growth. Growth can be very sensitive to those sizes: making one residue 7% smaller cut one cycle's a hundredfold, and giving fragments that differ only in H their own sizes, in place of one, moved some onsets by over 200 K, in several functionals alike. Growth counts as the film's where it's near its composition, the precursor doesn't go on depositing with its residues, and no one foreign solid stays favoured, with over one atom a nm² of its foreign elements on the face, through all the doses (in unlimited growth, the precursor's) of the last cycle, or of most of the last ones where they swing. One usually is after some dose, so a real film may be impure. Growth doesn't count as self-limited where a longer dose of the precursor, or of a co-reactant with Al or Zn, was found to raise the deposit steeply, to several layers. All four functionals put every checked deposition from a halide, a carbonyl or RuO4 too far uphill, by about half of its enthalpy's mean size, so a lack of growth, or etching, may be false even where they agree. This model missed our pass mark against published processes (70% of each outcome right, and temperatures within 50 K, better than guessing their median and 75% in order). So did an earlier version, whose cases guided its changes. It ran at its own doses, on flat faces, and is fitted to no case, but wasn't built blind to any. Growth counted, self-limited or not, at any temperature that the paper tried, unless one foreign solid stayed favoured. The figures are rev-vdW-DF2's. Its new cases are too few for a pass. Of 6 processes that grew the metal, it grew it in 3, but all of those are just old cases with one more dose. In 6 that grew an oxide or a nitride, it grew no metal, but nothing else either. For 7 precursors, its temperatures of decomposition were a mean 219 K from the published ones (42% of the absolute temperature; +162 K with its sign), or 120 K (23%; +40 K) if their carbon can become graphite, against 85 K for guessing their median. Many of the published ones are only upper bounds, and one is disputed. On the old cases, which are no test of the changes, it grew the metal in 19 of the 24 that did (RPBE in 4, and rev-vdW-DF2 in 2 if every adsorbate crowds every other), and wrongly in 3 of the 11 that didn't. It was off by 78 K (16%; +58 K) in 18 lowest reported temperatures of growth, against 47 K for guessing, and by 267 K (50%; +255 K) in 8 of decomposition, or 126 K (24%; +37 K) with graphite, against 86 K. Temperatures outside 50 to 650 °C count as those ends, and without graphite 9 of the 15 precursors didn't decompose below 650 °C. Most of the processes that grew the metal burn the ligands of Ru, Rh or Ir, and none confirms the model's growth from a chloride, or of a silicide or an aluminide. The model also missed our pass mark on published processes for Co, Cu, Ni, Pt, W and four nitrides, with no silicide or aluminide among them. They were listed beforehand, but the model was then changed after runs on closely related cycles, and a few weren't calculated. In rev-vdW-DF2 it grew the metal in 13 of 15 that did (7 if every adsorbate crowds every other, and 4 in RPBE), though two of those were only a Cu precursor's own decomposition. The count stayed at 13 until more of nitrogen's steps were added, which made it 14, but that came after these results had been seen, so the gain is no test. It grew the metal in just 2 of 12 more that had been set aside as poorer tests. It grew a conducting nitride in 2 of 10 that did, and only from 450 °C. Of 28 that gave an oxide, another nitride or nothing, it wrongly grew the conductor in 11 (4 with that crowding), and nothing in 14. With O₂ or O₃ as the only co-reactant, all 12 processes of Co, Cu, Ni and W really gave oxides, but it gave the metal in 7. It was off by a mean 122 K (23% of the absolute temperature; +89 K with its sign) in 11 lowest reported temperatures of growth, most of all on the nitrides, against 79 K for guessing their median. In 11 temperatures of decomposition, many only bounds and none on Cu or Ni, it was off by 264 K (51%; +264 K), or 135 K (26%; +84 K) with graphite, against 66 K. Those figures count as 650 °C the 2 that didn't grow below that, and the 7 that didn't decompose (1 with graphite)."], "members": [{"member": "Cu(P(CH3)3)(acac)", "note": "No temperature can be given in rev-vdW-DF2, r²SCAN+rVV10, optB88-vdW and RPBE. As the precursor lands, a ligand already lets go of much of its hold on the metal, so its binding includes that, and its first barriers aren't those of the whole molecule. Whether a search finds such a form is partly chance, and can make similar precursors' binding differ by over 2 eV. The precursor's carbon has no sink in the model's main runs, so any that stays shuts the face, and limits the growth by assumption. A lack of deposition by the precursor alone, or a window's upper end, is therefore no sign that it's stable. In the other limit, if its carbon can also become graphite with no barrier, which may be too easy, the precursor alone still stops up to 650 °C in rev-vdW-DF2. Other residues, or fragments that don't reach bare C, can still shut the face, so that is no sign of stability either. Near or below the simulated amounts of O*, DFT's layers rebuild the face or react, so their saturation is unsure, and a real face may go on reacting."}, {"member": "Cu(P(CH3)3)Cp", "note": "With shared crowding, 573 K. As the precursor lands, a ligand already lets go of much of its hold on the metal, so its binding includes that, and its first barriers aren't those of the whole molecule. Whether a search finds such a form is partly chance, and can make similar precursors' binding differ by over 2 eV. The precursor's carbon has no sink in the model's main runs, so any that stays shuts the face, and limits the growth by assumption. A lack of deposition by the precursor alone, or a window's upper end, is therefore no sign that it's stable. In the other limit, if its carbon can also become graphite with no barrier, which may be too easy, the precursor alone first goes on depositing at 325 °C in rev-vdW-DF2. Only bare C atoms and chains become graphite, so any other fragments can jam the face, and delay that by over 100 K. Near or below the simulated amounts of Cu*, CH3* and CH*, DFT's layers rebuild the face or react, so their saturation is unsure, and a real face may go on reacting.", "rev-vdW-DF2": 598.0, "r²SCAN+rVV10": 623.0, "optB88-vdW": 598.0, "RPBE": 673.0}, {"member": "Cu(acac)2", "note": "No temperature can be given in rev-vdW-DF2, r²SCAN+rVV10, optB88-vdW and RPBE. As the precursor lands, a ligand already lets go of much of its hold on the metal, so its binding includes that, and its first barriers aren't those of the whole molecule. Whether a search finds such a form is partly chance, and can make similar precursors' binding differ by over 2 eV. The precursor's carbon has no sink in the model's main runs, so any that stays shuts the face, and limits the growth by assumption. A lack of deposition by the precursor alone, or a window's upper end, is therefore no sign that it's stable. In the other limit, if its carbon can also become graphite with no barrier, which may be too easy, the precursor alone still stops up to 650 °C in rev-vdW-DF2. Other residues, or fragments that don't reach bare C, can still shut the face, so that is no sign of stability either. Near or below the simulated amounts of O*, DFT's layers rebuild the face or react, so their saturation is unsure, and a real face may go on reacting."}, {"member": "Cu(dmap)2", "note": "No temperature can be given in rev-vdW-DF2, r²SCAN+rVV10, optB88-vdW and RPBE. As the precursor lands, a ligand already lets go of much of its hold on the metal, so its binding includes that, and its first barriers aren't those of the whole molecule. Whether a search finds such a form is partly chance, and can make similar precursors' binding differ by over 2 eV. The precursor's carbon has no sink in the model's main runs, so any that stays shuts the face, and limits the growth by assumption. A lack of deposition by the precursor alone, or a window's upper end, is therefore no sign that it's stable. In the other limit, if its carbon can also become graphite with no barrier, which may be too easy, the precursor alone still stops up to 650 °C in rev-vdW-DF2. Other residues, or fragments that don't reach bare C, can still shut the face, so that is no sign of stability either. Near or below the simulated amounts of dmap* and O*, DFT's layers rebuild the face or react, so their saturation is unsure, and a real face may go on reacting."}, {"member": "Cu(hfac)(cod)", "note": "No temperature can be given in rev-vdW-DF2, r²SCAN+rVV10, optB88-vdW and RPBE. As the precursor lands, a ligand already lets go of much of its hold on the metal, so its binding includes that, and its first barriers aren't those of the whole molecule. Whether a search finds such a form is partly chance, and can make similar precursors' binding differ by over 2 eV. The precursor's carbon has no sink in the model's main runs, so any that stays shuts the face, and limits the growth by assumption. A lack of deposition by the precursor alone, or a window's upper end, is therefore no sign that it's stable. In the other limit, if its carbon can also become graphite with no barrier, which may be too easy, the precursor alone still stops up to 650 °C in rev-vdW-DF2. Other residues, or fragments that don't reach bare C, can still shut the face, so that is no sign of stability either. Near or below the simulated amounts of F* and O*, DFT's layers rebuild the face or react, so their saturation is unsure, and a real face may go on reacting."}, {"member": "Cu(hfac)(vtms)", "note": "No temperature can be given in rev-vdW-DF2, r²SCAN+rVV10, optB88-vdW and RPBE. The precursor's carbon has no sink in the model's main runs, so any that stays shuts the face, and limits the growth by assumption. A lack of deposition by the precursor alone, or a window's upper end, is therefore no sign that it's stable. In the other limit, if its carbon can also become graphite with no barrier, which may be too easy, the precursor alone still stops up to 650 °C in rev-vdW-DF2. Other residues, or fragments that don't reach bare C, can still shut the face, so that is no sign of stability either. Near or below the simulated amounts of F* and O*, DFT's layers rebuild the face or react, so their saturation is unsure, and a real face may go on reacting."}, {"member": "Cu(hfac)2", "note": "No temperature can be given in rev-vdW-DF2, r²SCAN+rVV10, optB88-vdW and RPBE. As the precursor lands, a ligand already lets go of much of its hold on the metal, so its binding includes that, and its first barriers aren't those of the whole molecule. Whether a search finds such a form is partly chance, and can make similar precursors' binding differ by over 2 eV. The precursor's carbon has no sink in the model's main runs, so any that stays shuts the face, and limits the growth by assumption. A lack of deposition by the precursor alone, or a window's upper end, is therefore no sign that it's stable. In the other limit, if its carbon can also become graphite with no barrier, which may be too easy, the precursor alone still stops up to 650 °C in rev-vdW-DF2. Other residues, or fragments that don't reach bare C, can still shut the face, so that is no sign of stability either. Near or below the simulated amounts of F* and O*, DFT's layers rebuild the face or react, so their saturation is unsure, and a real face may go on reacting."}, {"member": "[Cu(Me-amd)]2", "note": "No temperature can be given in r²SCAN+rVV10, optB88-vdW and RPBE. With shared crowding, none. Any metal from the precursor by itself grows at this compound face's rates, though it would soon cover the face, so such growth may be false. As the precursor lands, a ligand already lets go of much of its hold on the metal, so its binding includes that, and its first barriers aren't those of the whole molecule. Whether a search finds such a form is partly chance, and can make similar precursors' binding differ by over 2 eV. The precursor's carbon has no sink in the model's main runs, so any that stays shuts the face, and limits the growth by assumption. A lack of deposition by the precursor alone, or a window's upper end, is therefore no sign that it's stable. In the other limit, if its carbon can also become graphite with no barrier, which may be too easy, the precursor alone first goes on depositing at 625 °C in rev-vdW-DF2. Only bare C atoms and chains become graphite, so any other fragments can jam the face, and delay that by over 100 K. Near or below the simulated amounts of N*, DFT's layers rebuild the face or react, so their saturation is unsure, and a real face may go on reacting.", "rev-vdW-DF2": 898.0}, {"member": "[Cu(iPr-amd)]2", "note": "No temperature can be given in rev-vdW-DF2, r²SCAN+rVV10, optB88-vdW and RPBE. As the precursor lands, a ligand already lets go of much of its hold on the metal, so its binding includes that, and its first barriers aren't those of the whole molecule. Whether a search finds such a form is partly chance, and can make similar precursors' binding differ by over 2 eV. The precursor's carbon has no sink in the model's main runs, so any that stays shuts the face, and limits the growth by assumption. A lack of deposition by the precursor alone, or a window's upper end, is therefore no sign that it's stable. In the other limit, if its carbon can also become graphite with no barrier, which may be too easy, the precursor alone still stops up to 650 °C in rev-vdW-DF2. Other residues, or fragments that don't reach bare C, can still shut the face, so that is no sign of stability either. Near or below the simulated amounts of CH* and N*, DFT's layers rebuild the face or react, so their saturation is unsure, and a real face may go on reacting."}]}, {"quantity": "the width of the film's window of self-limited growth up to 400 °C, in K (25 for each temperature in it)", "methods_and_checks": ["Our own mean-field simulations of thermal ALD on one face of the film, every 25 °C from 50 to 650 °C, with rate constants from plane-wave DFT: rev-vdW-DF2's structures and vibrations, and each functional's single points. Doses are 10 Pa of the precursor for 2 s and 100 Pa of each co-reactant for 10 s. optB88-vdW is close kin to rev-vdW-DF2, and RPBE has no dispersion, which can give a molecule a false barrier to landing. The model has only the film's own surface and buries free carbon only where a quantity says so, so it can miss the decomposition that ends a real window. It assumes that by-products never return, so that an uphill cycle can run, that a dose of Si or B limits itself, and that just one layer of a compound film can react in a cycle, and mixes freely. It also assumes that H and a co-reactant's own species don't crowd the precursor's, though in DFT's layers they do. Many windows rest on that, so a note gives rev-vdW-DF2's value with shared crowding where it differs. Each cycle has its own list of steps, whose choice can change a carbon-bearing precursor's growth hundreds of times, and decide whether there is any. A full layer can jam, since a step's products need their whole size in it, which can give a false lack of growth. Growth can be very sensitive to those sizes: making one residue 7% smaller cut one cycle's a hundredfold, and giving fragments that differ only in H their own sizes, in place of one, moved some onsets by over 200 K, in several functionals alike. Growth counts as the film's where it's near its composition, the precursor doesn't go on depositing with its residues, and no one foreign solid stays favoured, with over one atom a nm² of its foreign elements on the face, through all the doses (in unlimited growth, the precursor's) of the last cycle, or of most of the last ones where they swing. One usually is after some dose, so a real film may be impure. Growth doesn't count as self-limited where a longer dose of the precursor, or of a co-reactant with Al or Zn, was found to raise the deposit steeply, to several layers. All four functionals put every checked deposition from a halide, a carbonyl or RuO4 too far uphill, by about half of its enthalpy's mean size, so a lack of growth, or etching, may be false even where they agree. This model missed our pass mark against published processes (70% of each outcome right, and temperatures within 50 K, better than guessing their median and 75% in order). So did an earlier version, whose cases guided its changes. It ran at its own doses, on flat faces, and is fitted to no case, but wasn't built blind to any. Growth counted, self-limited or not, at any temperature that the paper tried, unless one foreign solid stayed favoured. The figures are rev-vdW-DF2's. Its new cases are too few for a pass. Of 6 processes that grew the metal, it grew it in 3, but all of those are just old cases with one more dose. In 6 that grew an oxide or a nitride, it grew no metal, but nothing else either. For 7 precursors, its temperatures of decomposition were a mean 219 K from the published ones (42% of the absolute temperature; +162 K with its sign), or 120 K (23%; +40 K) if their carbon can become graphite, against 85 K for guessing their median. Many of the published ones are only upper bounds, and one is disputed. On the old cases, which are no test of the changes, it grew the metal in 19 of the 24 that did (RPBE in 4, and rev-vdW-DF2 in 2 if every adsorbate crowds every other), and wrongly in 3 of the 11 that didn't. It was off by 78 K (16%; +58 K) in 18 lowest reported temperatures of growth, against 47 K for guessing, and by 267 K (50%; +255 K) in 8 of decomposition, or 126 K (24%; +37 K) with graphite, against 86 K. Temperatures outside 50 to 650 °C count as those ends, and without graphite 9 of the 15 precursors didn't decompose below 650 °C. Most of the processes that grew the metal burn the ligands of Ru, Rh or Ir, and none confirms the model's growth from a chloride, or of a silicide or an aluminide. The model also missed our pass mark on published processes for Co, Cu, Ni, Pt, W and four nitrides, with no silicide or aluminide among them. They were listed beforehand, but the model was then changed after runs on closely related cycles, and a few weren't calculated. In rev-vdW-DF2 it grew the metal in 13 of 15 that did (7 if every adsorbate crowds every other, and 4 in RPBE), though two of those were only a Cu precursor's own decomposition. The count stayed at 13 until more of nitrogen's steps were added, which made it 14, but that came after these results had been seen, so the gain is no test. It grew the metal in just 2 of 12 more that had been set aside as poorer tests. It grew a conducting nitride in 2 of 10 that did, and only from 450 °C. Of 28 that gave an oxide, another nitride or nothing, it wrongly grew the conductor in 11 (4 with that crowding), and nothing in 14. With O₂ or O₃ as the only co-reactant, all 12 processes of Co, Cu, Ni and W really gave oxides, but it gave the metal in 7. It was off by a mean 122 K (23% of the absolute temperature; +89 K with its sign) in 11 lowest reported temperatures of growth, most of all on the nitrides, against 79 K for guessing their median. In 11 temperatures of decomposition, many only bounds and none on Cu or Ni, it was off by 264 K (51%; +264 K), or 135 K (26%; +84 K) with graphite, against 66 K. Those figures count as 650 °C the 2 that didn't grow below that, and the 7 that didn't decompose (1 with graphite)."], "members": [{"member": "Cu(P(CH3)3)(acac)", "note": "As the precursor lands, a ligand already lets go of much of its hold on the metal, so its binding includes that, and its first barriers aren't those of the whole molecule. Whether a search finds such a form is partly chance, and can make similar precursors' binding differ by over 2 eV. The precursor's carbon has no sink in the model's main runs, so any that stays shuts the face, and limits the growth by assumption. A lack of deposition by the precursor alone, or a window's upper end, is therefore no sign that it's stable. In the other limit, if its carbon can also become graphite with no barrier, which may be too easy, the precursor alone still stops up to 650 °C in rev-vdW-DF2. Other residues, or fragments that don't reach bare C, can still shut the face, so that is no sign of stability either. Near or below the simulated amounts of O*, DFT's layers rebuild the face or react, so their saturation is unsure, and a real face may go on reacting.", "rev-vdW-DF2": 0.0, "r²SCAN+rVV10": 0.0, "optB88-vdW": 0.0, "RPBE": 0.0}, {"member": "Cu(P(CH3)3)Cp", "note": "As the precursor lands, a ligand already lets go of much of its hold on the metal, so its binding includes that, and its first barriers aren't those of the whole molecule. Whether a search finds such a form is partly chance, and can make similar precursors' binding differ by over 2 eV. The precursor's carbon has no sink in the model's main runs, so any that stays shuts the face, and limits the growth by assumption. A lack of deposition by the precursor alone, or a window's upper end, is therefore no sign that it's stable. In the other limit, if its carbon can also become graphite with no barrier, which may be too easy, the precursor alone first goes on depositing at 325 °C in rev-vdW-DF2. Only bare C atoms and chains become graphite, so any other fragments can jam the face, and delay that by over 100 K. In rev-vdW-DF2 at 50 to 175 and 350 to 400 °C a dose converts or removes nearly all of the main solid in the one layer within reach, so with a deeper reach it might go on. Near or below the simulated amounts of Cu*, CH3* and CH*, DFT's layers rebuild the face or react, so their saturation is unsure, and a real face may go on reacting.", "rev-vdW-DF2": 0.0, "r²SCAN+rVV10": 0.0, "optB88-vdW": 0.0, "RPBE": 0.0}, {"member": "Cu(acac)2", "note": "As the precursor lands, a ligand already lets go of much of its hold on the metal, so its binding includes that, and its first barriers aren't those of the whole molecule. Whether a search finds such a form is partly chance, and can make similar precursors' binding differ by over 2 eV. The precursor's carbon has no sink in the model's main runs, so any that stays shuts the face, and limits the growth by assumption. A lack of deposition by the precursor alone, or a window's upper end, is therefore no sign that it's stable. In the other limit, if its carbon can also become graphite with no barrier, which may be too easy, the precursor alone still stops up to 650 °C in rev-vdW-DF2. Other residues, or fragments that don't reach bare C, can still shut the face, so that is no sign of stability either. Near or below the simulated amounts of O*, DFT's layers rebuild the face or react, so their saturation is unsure, and a real face may go on reacting.", "rev-vdW-DF2": 0.0, "r²SCAN+rVV10": 0.0, "optB88-vdW": 0.0, "RPBE": 0.0}, {"member": "Cu(dmap)2", "note": "As the precursor lands, a ligand already lets go of much of its hold on the metal, so its binding includes that, and its first barriers aren't those of the whole molecule. Whether a search finds such a form is partly chance, and can make similar precursors' binding differ by over 2 eV. The precursor's carbon has no sink in the model's main runs, so any that stays shuts the face, and limits the growth by assumption. A lack of deposition by the precursor alone, or a window's upper end, is therefore no sign that it's stable. In the other limit, if its carbon can also become graphite with no barrier, which may be too easy, the precursor alone still stops up to 650 °C in rev-vdW-DF2. Other residues, or fragments that don't reach bare C, can still shut the face, so that is no sign of stability either. At 150 °C in rev-vdW-DF2 the cycles don't settle, but swing, and their mean is given. Such swings need the model's uniform layer, and may not be real. Near or below the simulated amounts of dmap* and O*, DFT's layers rebuild the face or react, so their saturation is unsure, and a real face may go on reacting.", "rev-vdW-DF2": 0.0, "r²SCAN+rVV10": 0.0, "optB88-vdW": 0.0, "RPBE": 0.0}, {"member": "Cu(hfac)(cod)", "note": "As the precursor lands, a ligand already lets go of much of its hold on the metal, so its binding includes that, and its first barriers aren't those of the whole molecule. Whether a search finds such a form is partly chance, and can make similar precursors' binding differ by over 2 eV. The precursor's carbon has no sink in the model's main runs, so any that stays shuts the face, and limits the growth by assumption. A lack of deposition by the precursor alone, or a window's upper end, is therefore no sign that it's stable. In the other limit, if its carbon can also become graphite with no barrier, which may be too easy, the precursor alone still stops up to 650 °C in rev-vdW-DF2. Other residues, or fragments that don't reach bare C, can still shut the face, so that is no sign of stability either. No calculated solid limits how fast AlH3 can leave, so that volatility is assumed. At 125 °C in optB88-vdW, where no growth is given, Cu starts to deposit within 200 more cycles, though perhaps not as the pure film. A functional was run so long at one temperature at most, so growth may start late at others too. Near or below the simulated amounts of F* and O*, DFT's layers rebuild the face or react, so their saturation is unsure, and a real face may go on reacting.", "rev-vdW-DF2": 0.0, "r²SCAN+rVV10": 0.0, "optB88-vdW": 0.0, "RPBE": 0.0}, {"member": "Cu(hfac)(vtms)", "note": "The precursor's carbon has no sink in the model's main runs, so any that stays shuts the face, and limits the growth by assumption. A lack of deposition by the precursor alone, or a window's upper end, is therefore no sign that it's stable. In the other limit, if its carbon can also become graphite with no barrier, which may be too easy, the precursor alone still stops up to 650 °C in rev-vdW-DF2. Other residues, or fragments that don't reach bare C, can still shut the face, so that is no sign of stability either. No calculated solid limits how fast AlH3 can leave, so that volatility is assumed. At 150 °C in optB88-vdW the cycles don't settle, but swing, and their mean is given. Such swings need the model's uniform layer, and may not be real. Near or below the simulated amounts of F* and O*, DFT's layers rebuild the face or react, so their saturation is unsure, and a real face may go on reacting.", "rev-vdW-DF2": 0.0, "r²SCAN+rVV10": 0.0, "optB88-vdW": 0.0, "RPBE": 0.0}, {"member": "Cu(hfac)2", "note": "As the precursor lands, a ligand already lets go of much of its hold on the metal, so its binding includes that, and its first barriers aren't those of the whole molecule. Whether a search finds such a form is partly chance, and can make similar precursors' binding differ by over 2 eV. The precursor's carbon has no sink in the model's main runs, so any that stays shuts the face, and limits the growth by assumption. A lack of deposition by the precursor alone, or a window's upper end, is therefore no sign that it's stable. In the other limit, if its carbon can also become graphite with no barrier, which may be too easy, the precursor alone still stops up to 650 °C in rev-vdW-DF2. Other residues, or fragments that don't reach bare C, can still shut the face, so that is no sign of stability either. At 175 to 200 °C in optB88-vdW the cycles don't settle, but swing, and their mean is given. Such swings need the model's uniform layer, and may not be real. Near or below the simulated amounts of F* and O*, DFT's layers rebuild the face or react, so their saturation is unsure, and a real face may go on reacting.", "rev-vdW-DF2": 0.0, "r²SCAN+rVV10": 0.0, "optB88-vdW": 0.0, "RPBE": 0.0}, {"member": "[Cu(Me-amd)]2", "note": "Any metal from the precursor by itself grows at this compound face's rates, though it would soon cover the face, so such growth may be false. As the precursor lands, a ligand already lets go of much of its hold on the metal, so its binding includes that, and its first barriers aren't those of the whole molecule. Whether a search finds such a form is partly chance, and can make similar precursors' binding differ by over 2 eV. The precursor's carbon has no sink in the model's main runs, so any that stays shuts the face, and limits the growth by assumption. A lack of deposition by the precursor alone, or a window's upper end, is therefore no sign that it's stable. In the other limit, if its carbon can also become graphite with no barrier, which may be too easy, the precursor alone first goes on depositing at 625 °C in rev-vdW-DF2. Only bare C atoms and chains become graphite, so any other fragments can jam the face, and delay that by over 100 K. At 100 °C in rev-vdW-DF2; 200 °C in optB88-vdW the cycles don't settle, but swing, and their mean is given. Such swings need the model's uniform layer, and may not be real. Near or below the simulated amounts of N*, DFT's layers rebuild the face or react, so their saturation is unsure, and a real face may go on reacting.", "rev-vdW-DF2": 0.0, "r²SCAN+rVV10": 0.0, "optB88-vdW": 0.0, "RPBE": 0.0}, {"member": "[Cu(iPr-amd)]2", "note": "As the precursor lands, a ligand already lets go of much of its hold on the metal, so its binding includes that, and its first barriers aren't those of the whole molecule. Whether a search finds such a form is partly chance, and can make similar precursors' binding differ by over 2 eV. The precursor's carbon has no sink in the model's main runs, so any that stays shuts the face, and limits the growth by assumption. A lack of deposition by the precursor alone, or a window's upper end, is therefore no sign that it's stable. In the other limit, if its carbon can also become graphite with no barrier, which may be too easy, the precursor alone still stops up to 650 °C in rev-vdW-DF2. Other residues, or fragments that don't reach bare C, can still shut the face, so that is no sign of stability either. Near or below the simulated amounts of CH* and N*, DFT's layers rebuild the face or react, so their saturation is unsure, and a real face may go on reacting.", "rev-vdW-DF2": 0.0, "r²SCAN+rVV10": 0.0, "optB88-vdW": 0.0, "RPBE": 0.0}, {"member": "[CuCl]3", "note": "For this halide the functionals may err downhill. rev-vdW-DF2's enthalpy of 1/4 [CuCl]4(g) → Cu(s) + 1/2 Cl2(g) at 25 °C is 0.72 eV, 28% under ωB97M-V's 1.00 (which uses the metal's measured sublimation), and optB88-vdW's is near it. So their growth, above all by the precursor alone, may be false or begin too cold. Any metal from the precursor by itself grows at this compound face's rates, though it would soon cover the face, so such growth may be false. AlCl3 leaves as fast as its vapour pressure in the model allows at 50 °C in rev-vdW-DF2; 75 to 100 °C in r²SCAN+rVV10; 75 °C in optB88-vdW. That rate is an upper bound, and the pressure can be several powers of ten off, so any etching, onset or end of growth there is unsure. In rev-vdW-DF2 CuCl's dose is over 10,000 times its vapour pressure at 50 °C, so it would probably just condense there. The model doesn't let it, so any growth there may be false. In rev-vdW-DF2 at 50 to 400 °C a dose converts or removes nearly all of the main solid in the one layer within reach, so with a deeper reach it might go on. Near or below the simulated amounts of Cu*, CH3*, CH* and Cl*, DFT's layers rebuild the face or react, so their saturation is unsure, and a real face may go on reacting.", "rev-vdW-DF2": 0.0, "r²SCAN+rVV10": 0.0, "optB88-vdW": 0.0, "RPBE": 0.0}, {"member": "[CuI]3", "note": "For this halide the functionals may err downhill. rev-vdW-DF2's enthalpy of 1/4 [CuI]4(g) → Cu(s) + 1/2 I2(g) at 25 °C is 0.16 eV, 62% under ωB97M-V's 0.42 (which uses the metal's measured sublimation), and optB88-vdW's is near it. So their growth, above all by the precursor alone, may be false or begin too cold. Any metal from the precursor by itself grows at this compound face's rates, though it would soon cover the face, so such growth may be false. AlI3 leaves as fast as its vapour pressure in the model allows at 75 °C in optB88-vdW. That rate is an upper bound, and the pressure can be several powers of ten off, so any etching, onset or end of growth there is unsure. In rev-vdW-DF2 CuI's dose is over 10,000 times its vapour pressure at 50 to 175 °C, so it would probably just condense there. The model doesn't let it, so any growth there may be false. In rev-vdW-DF2 at 50 to 225 °C a dose converts or removes nearly all of the main solid in the one layer within reach, so with a deeper reach it might go on. Near or below the simulated amounts of Cu*, CH3*, CH* and I*, DFT's layers rebuild the face or react, so their saturation is unsure, and a real face may go on reacting.", "rev-vdW-DF2": 0.0, "r²SCAN+rVV10": 0.0, "optB88-vdW": 0.0, "RPBE": 0.0}], "agreement": {"margin": 25.0, "all methods but RPBE": {"on_each_member's_sign": {"agree": 0, "disagree": 0, "too_close_to_tell": 11}, "on_each_pair's_order": {"agree": 0, "disagree": 0, "too_close_to_tell": 55}}, "all methods": {"on_each_member's_sign": {"agree": 0, "disagree": 0, "too_close_to_tell": 11}, "on_each_pair's_order": {"agree": 0, "disagree": 0, "too_close_to_tell": 55}}, "r²SCAN+rVV10 against rev-vdW-DF2": {"on_each_member's_sign": {"agree": 0, "disagree": 0, "too_close_to_tell": 11}, "on_each_pair's_order": {"agree": 0, "disagree": 0, "too_close_to_tell": 55}, "mean_difference": 0.0, "mean_absolute_difference_as_percent_of_the_mean_size": null, "mean_absolute_difference_in_changes_between_members_as_percent_of_their_mean_size": null}, "optB88-vdW against rev-vdW-DF2": {"on_each_member's_sign": {"agree": 0, "disagree": 0, "too_close_to_tell": 11}, "on_each_pair's_order": {"agree": 0, "disagree": 0, "too_close_to_tell": 55}, "mean_difference": 0.0, "mean_absolute_difference_as_percent_of_the_mean_size": null, "mean_absolute_difference_in_changes_between_members_as_percent_of_their_mean_size": null}, "RPBE against rev-vdW-DF2": {"on_each_member's_sign": {"agree": 0, "disagree": 0, "too_close_to_tell": 11}, "on_each_pair's_order": {"agree": 0, "disagree": 0, "too_close_to_tell": 55}, "mean_difference": 0.0, "mean_absolute_difference_as_percent_of_the_mean_size": null, "mean_absolute_difference_in_changes_between_members_as_percent_of_their_mean_size": null}}}]}